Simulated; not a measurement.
{"material": "amorphous As₁₉Ge₁₁S₅₀.₄Se₁₉.₆", "family": "chalcogenide glasses", "design": {"Ge": 11, "As": 19, "Sb": 0, "Si": 0, "Ga": 0, "chalcogens": {"S": 72, "Se": 28}}, "nominal_atomic_percent": {"As": 19, "Ge": 11, "S": 50.4, "Se": 19.6}, "method": "One small cell of this glass, which a learned potential quenched from the melt. r²SCAN-D3 in the DFT code relaxed the atoms without spin, in a cell whose volume the potential had set, and HSE06 was run on the result. A gap lies between a cell's highest filled and lowest empty levels at Γ. The gap without tail states leaves about four orbitals per hundred atoms out of each band. The formation energy is from the elements' crystals, with no correction. The quench is many orders of magnitude faster than any real melt's, and the glass has no hydrogen or pores, so a deposited film may be denser or lighter. This composition may crystallise or unmix when it is really melted. In tests r²SCAN-D3 lowered the potential's resting cells by 20 to 75 meV/atom, so the potential's structures are approximate.", "check_against_measurements": "None of these values has been checked against measurements.", "atoms_in_the_cell": {"As": 16, "Ge": 9, "S": 41, "Se": 16}, "shows_crystalline_order": false, "formation_energy_ev_per_atom": -0.122, "r2scan_gap_ev": 1.948, "r2scan_gap_without_tail_states_ev": 2.388, "hse06_gap_ev": 2.582, "hse06_gap_without_tail_states_ev": 3.038, "relaxation": {"converged": true, "steps": 20, "energy_change_ev": -2.433, "largest_force_left_ev_per_angstrom": 0.053}, "structure_from_the_learned_potential": {"cubic_cell_side_angstrom": 13.437, "positions_angstrom": {"As": [[10.333, 10.324, 7.093], [9.692, 7.858, 9.631], [11.694, 4.219, 1.93], [11.867, 5.228, 7.109], [6.287, 6.876, 13.255], [3.479, 8.507, 2.105], [0.055, 1.982, 7.564], [1.737, 0.835, 4.411], [10.996, 9.698, 0.669], [3.167, 5.014, 7.086], [8.833, 7.231, 1.583], [3.084, 3.744, 3.995], [5.143, 1.703, 2.887], [6.317, 4.674, 8.305], [9.738, 12.572, 2.583], [5.04, 0.4, 8.708]], "Ge": [[2.547, 11.693, 9.034], [4.99, 12.009, 11.622], [13.365, 7.525, 1.962], [13.381, 11.722, 6.436], [0.147, 2.113, 0.659], [10.886, 3.934, 9.731], [7.906, 4.592, 11.302], [2.097, 0.461, 11.934], [1.893, 7.01, 4.713]], "S": [[12.803, 4.934, 9.175], [11.128, 1.742, 10.134], [1.88, 7.461, 0.871], [12.715, 9.674, 2.15], [8.724, 2.443, 2.849], [6.422, 12.615, 10.019], [11.349, 0.559, 3.417], [11.19, 10.907, 10.537], [3.63, 5.935, 3.774], [13.273, 6.543, 3.976], [3.567, 3.003, 1.906], [5.39, 11.12, 1.397], [10.097, 4.998, 11.527], [1.128, 12.097, 4.605], [11.635, 8.946, 10.278], [6.392, 10.946, 13.058], [1.75, 0.238, 9.742], [0.779, 12.468, 13.049], [0.935, 10.494, 8.051], [9.896, 4.23, 7.752], [5.09, 3.011, 4.753], [3.425, 10.594, 1.1], [9.348, 9.355, 2.202], [0.432, 3.64, 2.258], [8.387, 7.654, 12.826], [8.556, 10.551, 5.677], [6.524, 1.179, 7.147], [4.218, 0.423, 12.637], [6.605, 7.214, 2.04], [1.327, 2.533, 12.26], [2.816, 4.598, 9.294], [10.064, 1.878, 4.297], [7.03, 6.104, 9.909], [8.424, 0.801, 1.673], [0.665, 0.048, 1.416], [11.938, 10.252, 5.526], [1.739, 6.768, 6.928], [6.773, 4.649, 13.229], [8.564, 12.579, 5.437], [11.428, 2.593, 0.35], [5.029, 6.258, 7.327]], "Se": [[2.217, 1.322, 6.72], [12.874, 3.444, 5.765], [8.279, 13.357, 7.537], [4.705, 3.553, 9.764], [3.829, 13.296, 3.665], [12.031, 0.058, 7.211], [11.961, 6.238, 0.543], [4.284, 11.914, 7.455], [7.525, 2.397, 10.486], [2.353, 9.226, 4.122], [9.435, 1.364, 11.499], [3.32, 10.475, 10.914], [8.015, 9.621, 9.625], [10.01, 7.948, 7.252], [9.067, 10.974, 11.209], [10.678, 12.089, 0.444]]}}, "structure_relaxed_by_dft": {"cubic_cell_side_angstrom": 13.437, "positions_angstrom": {"As": [[10.216, 10.477, 7.059], [9.667, 7.598, 9.264], [11.97, 4.334, 1.58], [11.892, 5.172, 7.907], [6.318, 6.58, 0.867], [3.703, 8.669, 1.968], [0.431, 2.2, 7.656], [1.782, 0.967, 4.272], [11.128, 9.61, 0.776], [3.192, 5.387, 7.159], [9.151, 7.125, 1.857], [3.359, 4.025, 3.968], [5.216, 1.955, 2.671], [6.135, 4.837, 8.878], [9.936, 12.563, 2.693], [4.837, 0.048, 8.516]], "Ge": [[2.296, 11.453, 8.65], [4.865, 11.588, 11.133], [0.248, 7.58, 1.733], [13.163, 12.026, 6.207], [0.465, 2.261, 0.317], [10.483, 3.52, 10.085], [7.398, 4.356, 11.91], [2.077, 0.252, 11.588], [2.041, 7.261, 4.664]], "S": [[12.564, 4.31, 9.916], [10.252, 1.313, 10.432], [2.261, 7.354, 0.812], [13.132, 9.732, 1.855], [9.017, 2.469, 2.534], [6.378, 12.277, 9.64], [11.476, 0.741, 3.207], [11.308, 10.387, 10.503], [3.909, 6.206, 4.01], [0.117, 6.575, 3.757], [3.656, 3.348, 1.796], [5.464, 11.142, 0.919], [9.578, 4.834, 11.63], [1.096, 12.254, 4.474], [11.452, 8.329, 10.489], [6.072, 10.32, 12.556], [1.488, 13.389, 9.476], [0.551, 12.6, 12.79], [0.534, 10.502, 7.694], [9.97, 3.92, 7.947], [5.478, 3.391, 4.419], [3.466, 10.745, 1.041], [9.712, 9.222, 2.519], [0.717, 3.779, 1.918], [8.089, 7.615, 13.327], [8.242, 10.827, 5.969], [6.228, 1.289, 7.217], [4.182, 13.431, 12.198], [7.137, 6.989, 2.937], [1.727, 2.435, 11.926], [2.56, 4.829, 9.25], [10.205, 2.045, 4.149], [6.133, 5.889, 10.898], [8.214, 0.586, 2.158], [0.85, 0.2, 1.102], [11.61, 10.738, 5.267], [1.896, 7.235, 6.883], [7.06, 4.401, 0.662], [8.548, 12.8, 5.566], [11.792, 2.832, 13.324], [5.128, 6.487, 7.776]], "Se": [[2.434, 1.611, 6.494], [13.214, 4.003, 6.231], [8.278, 0.554, 7.412], [4.177, 3.343, 9.192], [3.949, 0.136, 3.657], [12.153, 0.574, 6.971], [12.239, 6.414, 0.255], [3.991, 11.762, 7.05], [6.866, 2.172, 11.153], [2.518, 9.42, 3.926], [8.806, 1.249, 12.1], [3.095, 10.148, 10.461], [8.207, 9.522, 9.551], [10.114, 8.088, 6.943], [9.292, 10.608, 11.35], [10.892, 12.02, 0.561]]}}, "run_times": ["a learned potential's quench at 0.5 K/ps in LAMMPS, 4 melts to a run, 4 runs (399 to 401 atoms): 4,960 to 7,932 s each on 4 vCPUs (AMD EPYC).", "a learned potential's quench of 6 small cells in LAMMPS (82 atoms): 282 s on 4 vCPUs (AMD EPYC).", "r²SCAN-D3 relaxation, 6 runs (79 to 83 atoms): 92 to 300 s each on 16 vCPUs (AMD EPYC, Intel Xeon).", "r²SCAN-D3 single point, 6 runs (79 to 83 atoms): 6 to 16 s each on 16 vCPUs (AMD EPYC, Intel Xeon).", "HSE06 single point, 6 runs (79 to 83 atoms): 23 to 53 s each on 16 vCPUs (AMD EPYC, Intel Xeon)."]}